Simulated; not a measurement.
{"series": "Pairs of N on a site of O with a defect on a site of O in β-Ga2O3, at the charge +2", "what_changes": "the partner", "about": "These values are gathered from the members' own records, and the series may have further members that aren't given here. A pair of members is compared in the methods that have both. The methods disagree on it if two put it in opposite orders, each by more than any stated margin, and it's otherwise too close to tell if one is within that margin. Signs are counted likewise. A percentage is null where the mean size is within the margin. Agreement between methods doesn't show that they're right.", "quantities": [{"quantity": "the relaxation volume with the Fermi level tied to the conduction band's edge, in Å³", "methods_and_checks": ["Plane-wave PAW DFT, from supercells' stresses, with each method on its own lattice. Against measurements, and as a share of their mean size, HSE06 missed the volumes of 12 dopants in Si, Ge, GaAs and diamond by 20% on average, the pressure shifts of 16 levels in Si, Ge, GaAs and InP by 19%, and the traceless dipoles of 6 defects in Si and diamond by 26%, with every clear sign right. Most of those levels' shifts are largely the band's own. No other host was checked, and so no oxide or nitride."], "members": [{"member": "Cl on a site of O", "note": "In the search this pair lay above its separated parts at every Fermi level, so it isn't bound, and would last only while they can't move.", "HSE06": 29.3, "DD-r²SCAN": 28.8, "r²SCAN": 28.9}, {"member": "F on a site of O", "note": "In the search this pair lay above its separated parts at every Fermi level, so it isn't bound, and would last only while they can't move.", "HSE06": 20.3, "DD-r²SCAN": 19.6, "r²SCAN": 19.6}, {"member": "N on a site of O", "HSE06": 20.8, "DD-r²SCAN": 20.0, "r²SCAN": 20.0}, {"member": "a vacancy of O", "HSE06": 21.8, "DD-r²SCAN": 21.1, "r²SCAN": 20.7}], "agreement": {"margin": 0.7, "all methods": {"on_each_member's_sign": {"agree": 4, "disagree": 0}, "on_each_pair's_order": {"agree": 4, "disagree": 0, "too_close_to_tell": 2}}, "DD-r²SCAN against HSE06": {"on_each_member's_sign": {"agree": 4, "disagree": 0}, "on_each_pair's_order": {"agree": 5, "disagree": 0, "too_close_to_tell": 1}, "mean_difference": -0.675, "mean_absolute_difference_as_percent_of_the_mean_size": 2.9, "mean_absolute_difference_in_changes_between_members_as_percent_of_their_mean_size": 3.2}, "r²SCAN against HSE06": {"on_each_member's_sign": {"agree": 4, "disagree": 0}, "on_each_pair's_order": {"agree": 4, "disagree": 0, "too_close_to_tell": 2}, "mean_difference": -0.75, "mean_absolute_difference_as_percent_of_the_mean_size": 3.3, "mean_absolute_difference_in_changes_between_members_as_percent_of_their_mean_size": 7.9}}}]}